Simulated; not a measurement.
{"material": "amorphous Si₅₂Al₁₉Sc₁₉Ti₁₀ oxide", "family": "silicate, aluminate and oxynitride glasses", "design": {"Al": 19, "Mg": 0, "Sr": 0, "La": 0, "Y": 0, "Sc": 19, "Ta": 0, "Ti": 10, "nitrogen": 0}, "nominal_atomic_percent": {"Si": 18.5, "Al": 6.76, "Sc": 6.76, "Ti": 3.56, "O": 64.41}, "method": "One small cell of this glass, which a learned potential quenched from the melt. r²SCAN in the DFT code relaxed the atoms without spin, in a cell whose volume the potential had set, and HSE06 was run on the result. A gap lies between a cell's highest filled and lowest empty levels at Γ, so tail and defect states count. The formation energy is from the elements' crystals and O₂ and N₂ molecules, with no correction. The quench is many orders of magnitude faster than any real melt's, and the glass has no hydrogen or pores, so a deposited film may be denser or lighter. This composition may crystallise or unmix when it is really melted.", "check_against_measurements": "None of these values has been checked against measurements.", "atoms_in_the_cell": {"Al": 6, "O": 52, "Sc": 6, "Si": 14, "Ti": 3}, "shows_crystalline_order": false, "formation_energy_ev_per_atom": -3.124, "r2scan_gap_ev": 3.315, "hse06_gap_ev": 4.67, "relaxation": {"converged": true, "steps": 7, "energy_change_ev": -0.117, "largest_force_left_ev_per_angstrom": 0.035}, "structure_from_the_learned_potential": {"cubic_cell_side_angstrom": 10.362, "positions_angstrom": {"Al": [[4.415, 5.524, 1.113], [1.754, 2.417, 4.353], [3.881, 4.712, 5.667], [6.838, 6.706, 6.391], [6.43, 5.031, 3.755], [1.764, 3.976, 7.194]], "O": [[7.795, 9.967, 8.188], [1.167, 7.574, 0.318], [4.435, 7.284, 1.445], [5.724, 3.376, 8.515], [3.569, 6.273, 4.968], [1.546, 2.797, 0.396], [0.627, 8.094, 8.207], [0.223, 4.417, 2.081], [6.563, 6.59, 4.603], [3.473, 1.391, 4.218], [5.904, 9.957, 0.402], [7.516, 1.847, 9.338], [1.609, 2.556, 8.097], [2.74, 5.056, 1.166], [3.491, 4.624, 7.521], [9.595, 6.252, 9.352], [1.794, 7.472, 3.291], [2.74, 9.939, 2.268], [8.336, 4.229, 8.542], [8.164, 4.443, 3.627], [9.645, 7.512, 2.118], [7.069, 7.472, 0.863], [8.42, 6.329, 6.94], [10.106, 8.782, 4.268], [3.095, 0.983, 9.479], [2.402, 3.63, 5.556], [0.337, 4.927, 7.36], [4.86, 5.519, 9.766], [6.436, 8.547, 6.311], [2.426, 3.167, 2.861], [10.297, 3.262, 4.399], [1.004, 0.826, 4.384], [7.542, 2.577, 6.661], [8.401, 0.248, 1.029], [0.16, 9.963, 6.497], [5.271, 2.012, 1.311], [10.219, 6.017, 4.174], [9.274, 8.782, 10.032], [2.616, 9.662, 7.458], [7.453, 9.116, 2.99], [5.231, 4.082, 4.751], [0.267, 0.824, 9.522], [6.075, 7.98, 8.724], [3.644, 8.791, 9.803], [5.452, 4.762, 2.301], [3.657, 8.883, 4.563], [5.661, 5.653, 7.128], [8.741, 0.606, 4.744], [5.1, 10.314, 8.11], [5.203, 10.138, 3.255], [6.655, 2.125, 3.552], [1.669, 7.815, 5.904]], "Sc": [[6.045, 8.56, 4.261], [8.182, 2.468, 4.788], [4.72, 2.821, 3.116], [5.463, 1.474, 9.869], [6.709, 0.653, 2.229], [2.644, 8.241, 1.278]], "Si": [[1.586, 1.81, 9.488], [3.561, 9.946, 8.702], [1.244, 8.91, 7.008], [0.12, 7.452, 3.476], [0.01, 7.627, 9.599], [2.687, 7.556, 4.706], [9.826, 4.566, 3.539], [9.295, 5.437, 7.967], [6.416, 9.259, 7.811], [1.718, 3.901, 1.59], [10.166, 10.28, 4.922], [4.941, 4.863, 8.321], [3.606, 10.275, 3.565], [7.363, 3.02, 8.172]], "Ti": [[8.853, 0.3, 9.609], [5.548, 8.191, 0.129], [8.342, 8.59, 1.458]]}}, "structure_relaxed_by_dft": {"cubic_cell_side_angstrom": 10.362, "positions_angstrom": {"Al": [[4.411, 5.539, 1.109], [1.753, 2.4, 4.329], [3.876, 4.699, 5.647], [6.858, 6.704, 6.374], [6.431, 5.047, 3.734], [1.759, 3.968, 7.183]], "O": [[7.797, 9.964, 8.182], [1.165, 7.54, 0.315], [4.445, 7.3, 1.441], [5.715, 3.375, 8.513], [3.546, 6.258, 4.952], [1.556, 2.832, 0.387], [0.626, 8.092, 8.213], [0.225, 4.439, 2.105], [6.561, 6.612, 4.581], [3.527, 1.38, 4.183], [5.908, 9.997, 0.37], [7.493, 1.845, 9.343], [1.603, 2.544, 8.091], [2.731, 5.084, 1.186], [3.497, 4.622, 7.495], [9.585, 6.247, 9.338], [1.781, 7.474, 3.309], [2.73, 9.929, 2.252], [8.345, 4.218, 8.528], [8.151, 4.432, 3.648], [9.635, 7.461, 2.144], [7.062, 7.521, 0.917], [8.435, 6.309, 6.91], [10.089, 8.791, 4.265], [3.095, 0.989, 9.495], [2.4, 3.612, 5.545], [0.334, 4.916, 7.34], [4.832, 5.498, 9.761], [6.439, 8.542, 6.326], [2.428, 3.157, 2.851], [10.274, 3.235, 4.4], [1.051, 0.793, 4.383], [7.512, 2.582, 6.662], [8.407, 0.244, 1.027], [0.149, 9.969, 6.5], [5.281, 2.015, 1.303], [10.193, 6.003, 4.214], [9.284, 8.77, 10.069], [2.588, 9.688, 7.471], [7.5, 9.172, 3.013], [5.242, 4.086, 4.74], [0.25, 0.85, 9.536], [6.093, 7.976, 8.759], [3.642, 8.793, 9.817], [5.445, 4.759, 2.292], [3.676, 8.872, 4.538], [5.684, 5.663, 7.128], [8.772, 0.645, 4.751], [5.086, 10.301, 8.116], [5.207, 10.09, 3.191], [6.643, 2.113, 3.535], [1.676, 7.831, 5.907]], "Sc": [[6.09, 8.592, 4.234], [8.164, 2.467, 4.815], [4.744, 2.813, 3.124], [5.443, 1.511, 9.864], [6.713, 0.662, 2.208], [2.638, 8.22, 1.284]], "Si": [[1.575, 1.823, 9.492], [3.544, 9.951, 8.711], [1.232, 8.914, 7.019], [0.113, 7.434, 3.516], [0.009, 7.615, 9.607], [2.697, 7.562, 4.705], [9.81, 4.551, 3.556], [9.297, 5.428, 7.957], [6.414, 9.253, 7.827], [1.712, 3.92, 1.605], [10.18, 10.288, 4.927], [4.938, 4.865, 8.308], [3.615, 10.261, 3.533], [7.356, 3.012, 8.177]], "Ti": [[8.851, 0.279, 9.626], [5.547, 8.241, 0.134], [8.37, 8.571, 1.484]]}}, "run_times": ["a learned potential's quench at 7 K/ps in LAMMPS, 4 melts to a run, 4 runs (399 to 402 atoms): 4,331 to 5,026 s each on 4 vCPUs (AMD EPYC).", "a learned potential's quench of 6 small cells in LAMMPS (79 atoms): 285 s on 4 vCPUs (AMD EPYC).", "r²SCAN relaxation, 6 runs (79 to 81 atoms): 39 to 58 s each on 16 vCPUs (AMD EPYC, Intel Xeon).", "r²SCAN single point, 6 runs (79 to 81 atoms): 6 to 10 s each on 16 vCPUs (AMD EPYC, Intel Xeon).", "HSE06 single point, 6 runs (79 to 81 atoms): 11 to 44 s each on 16 vCPUs (AMD EPYC)."]}